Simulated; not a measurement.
{"material": "P6₃/mmc BaNiO₃(10-10) on R-3m Sr₃P₂O₈(0001)", "family": "junctions of semiconductors and insulators", "design": {"substrate": "Sr3P2O8", "film": "BaNiO3", "fit": 1}, "method": "One abrupt interface between two stoichiometric slabs in vacuum, at 0 K, with the film strained to the substrate. Indices are on the axes of each space group's standard setting. Each crystal was relaxed beforehand in r²SCAN+rVV10 in VASP. The learned potential PET-MAD ranked its faces and endings, and with D3 chose the arrangement, and but for magnetic metals and some other magnets set the film's thinning and inner displacements and each slab's far face, which DFT holds as they are. r²SCAN+rVV10 in our DFT code (PAW, 480 eV, dipole correction) relaxed up to 6 Å on each side of the interface, and the same atoms of each slab alone, for up to three pairs of endings. The values are those of the pair with the highest work of separation less the cost of its two cuts, which is the potential's less what the bare slabs gain in DFT. Band edges are those of the unstrained bulk crystals in HSE06, plus any spin–orbit shift from r²SCAN in VASP, lined up by the atoms' potentials in each slab's middle, and followed to the interface along any field there.", "check_against_measurements": {"summary": "The valence offsets were compared with published measurements on 103 pairs, whatever face was measured, and the conduction offsets on 40, many of them derived from measured gaps. They were 0.91 and 0.93 eV off (root mean square). Half of the valence offsets were within 0.38 eV, but 19 missed by over 1 eV, and the worst by 3.9 eV. Sorted afterwards, those with a face that is said to be made neutral by a partly filled plane, or with a warning of a field, did no better than predicting no change, and those with a gap of over 6 eV were about 1.2 eV off. The work and the dipole are unchecked. About a fifth of the library was added after this comparison: most of its magnets, ordered alloys and semimetals, every crystal of over 24 atoms, and those with Pr, Nd or a noble gas.", "properties": {"valence offset": {"bar": "missed, with a mean error in a change of 0.92 eV, against a bar of 0.35 and 1.76 for predicting no change", "least_change_taken_as_resolved": "0.95 eV"}, "conduction offset": {"bar": "missed, with a mean error in a change of 0.70 eV, against a bar of 0.35 and 1.42 for predicting no change", "least_change_taken_as_resolved": "0.95 eV"}}}, "known_limit": "Our DFT code often warns that a k-mesh, which is shifted off Γ, lacks the crystal's symmetry. For 107 bulk crystals with that warning, the HSE06 gaps were within 0.1 eV of VASP's. Its effect on the slabs is untested.", "warnings": ["Nothing tests how far the two crystals would react in time, or whether this interface could be grown. Other faces, endings or oxygen contents can give very different values."], "substrate": {"formula": "Sr3P2O8", "space_group": "R-3m", "lattice_lengths_A": [5.363, 5.363, 19.742], "face": "(0001)", "cells_in_the_ending": 1, "outer_planes_before_relaxing": "Sr, O₃ at 0.5 Å, P at 1.1 Å, SrO₂ at 2.5 Å", "on_the_relaxed_bare_face": "each element's outermost atom lies at a depth of 0.0 Å for Sr, 0.3 Å for O and 0.9 Å for P", "hse06_gap_eV": 7.53, "r2scan_rvv10_gap_without_spin_orbit_coupling_eV": 6.48, "spin_orbit_coupling_included": true, "bare_ionisation_energy_eV": 5.42, "bare_electron_affinity_eV": -2.12}, "film": {"formula": "BaNiO3", "space_group": "P6_3/mmc", "lattice_lengths_A": [5.616, 5.616, 4.764], "face": "(10-10)", "cells_in_the_ending": 1, "outer_planes_before_relaxing": "BaO, O₂ at 0.9 Å, Ni₂ at 1.6 Å, O₂ at 2.3 Å", "on_the_relaxed_bare_face": "each element's outermost atom lies at a depth of 0.0 Å for Ba, 0.1 Å for O and 1.5 Å for Ni", "note": "The lattice lengths are the unstrained crystal's, and the bare levels the strained film's.", "hse06_gap_eV": 3.2, "r2scan_rvv10_gap_without_spin_orbit_coupling_eV": 1.62, "spin_orbit_coupling_included": true, "bare_ionisation_energy_eV": 5.0, "bare_electron_affinity_eV": 1.8}, "fit": "2 cells of BaNiO₃(10-10) on 2 of Sr₃P₂O₈(0001), with [1-210] along [1-210], in 49.8 Å² and 178 atoms; the film is strained by −2.5% and −4.5% in the plane and +2.3% along its normal", "values": {"valence_offset_eV": -0.03, "conduction_offset_eV": -4.37, "work_of_separation_J_per_m2": 0.83, "shortest_distance_across_A": 2.65, "interface_dipole_eV": -0.45, "alignment": "between types I and II, as the two valence edges are nearly level"}, "standard_errors": {}, "definitions": {"valence_offset_eV": "The film's valence edge less the substrate's.", "conduction_offset_eV": "The film's conduction edge less the substrate's.", "work_of_separation_J_per_m2": "The energy to part the interface into two relaxed slabs, with the film still strained.", "shortest_distance_across_A": "The shortest distance between an atom of the substrate and one of the film.", "interface_dipole_eV": "How far joining raises the film's levels against the substrate's, from where a common vacuum level puts them."}, "search": ["the learned potential PET-MAD, with D3's dispersion, relaxed 32 placings, and has a work of separation of 0.85 J/m² for this one", "Sr₃P₂O₈ ends, before relaxing and in one cell of its face, in Sr, O₃ at 0.5 Å, P at 1.1 Å, SrO₂ at 2.5 Å", "BaNiO₃ ends, before relaxing and in one cell of its face, in BaO, O₂ at 0.9 Å, Ni₂ at 1.6 Å, O₂ at 2.3 Å"], "other_endings": [], "bonding": "shortest distance across 2.65 Å (Ba–O, the film's atom first); contacts within 1.17 times their covalent radii and 0.7 Å of both atoms' shortest: Ba–O 8.0 per nm² at 2.65–3.15 Å, O–Sr 8.0 per nm² at 2.65–2.80 Å, Ba–Sr 4.0 per nm² at 3.30 Å", "structure": {"cell_A": [[5.363, 0.0, 0.0], [0.0, 9.289, 0.0], [0.0, 0.0, 56.0]], "symbols": "Sr O O O P O Sr O P O O O Sr Sr O O O P O Sr O P O O O Sr Sr O O O P O Sr O P O O O Sr Sr O O O P O Sr O P O O O Sr Sr O O O P O Sr O P O O O Sr Sr O O O P O Sr O P O O O Sr Ba O O O Ni Ni O O O Ba Ba O O O Ni Ni O O O Ba Ba O O O Ni Ni O O O Ba Ba O O O Ni Ni O O O Ba Ba O O O Ni Ni O O O Ba Ba O O O Ni Ni O O O Ba Ba O O O Ni Ni O O O Ba Ba O O O Ni Ni O O O Ba Ba O O O Ni Ni O O O Ba Ba O O O Ni Ni O O O Ba", "substrate_atoms": 78, "positions_from_the_learned_potential_A": [[0.0, 9.29, 6.52], [3.94, 2.27, 6.89], [1.43, 2.28, 6.89], [2.67, 0.1, 6.88], [2.68, 1.55, 7.42], [5.36, 9.28, 8.82], [0.0, 3.1, 8.83], [2.68, 1.54, 8.96], [5.36, 9.29, 10.36], [1.42, 3.92, 10.87], [3.94, 3.91, 10.87], [0.0, 1.46, 10.86], [2.68, 1.55, 11.39], [-0.0, 3.1, 12.94], [1.26, 0.73, 13.48], [4.11, 0.73, 13.48], [2.68, 3.19, 13.48], [2.68, 4.64, 14.01], [0.0, 3.1, 15.38], [2.68, 1.55, 15.46], [2.68, 4.64, 15.54], [0.0, 3.1, 16.91], [4.11, 2.37, 17.43], [1.26, 2.37, 17.43], [-0.0, 4.55, 17.43], [2.68, 4.64, 17.97], [2.68, 1.55, 19.52], [1.25, 3.77, 20.17], [4.11, 3.86, 19.97], [5.28, 1.64, 19.99], [5.3, 3.07, 20.58], [2.23, 1.41, 21.92], [5.22, 0.08, 22.03], [5.06, 2.99, 22.09], [2.27, 1.56, 23.43], [0.96, 1.06, 24.07], [3.47, 0.76, 23.99], [2.41, 3.04, 23.87], [4.71, 2.88, 24.61], [2.68, 4.64, 6.52], [1.26, 6.91, 6.89], [4.12, 6.93, 6.89], [5.35, 4.75, 6.88], [5.36, 6.19, 7.42], [2.68, 4.64, 8.82], [2.68, 7.75, 8.83], [5.36, 6.18, 8.96], [2.68, 4.64, 10.36], [4.1, 8.56, 10.87], [1.26, 8.56, 10.87], [2.68, 6.1, 10.86], [5.36, 6.19, 11.39], [2.68, 7.74, 12.94], [3.94, 5.37, 13.48], [1.42, 5.37, 13.48], [-0.0, 7.84, 13.48], [5.36, 9.29, 14.01], [2.68, 7.74, 15.38], [5.36, 6.19, 15.46], [5.36, 9.29, 15.54], [2.68, 7.74, 16.91], [1.42, 7.02, 17.43], [3.94, 7.02, 17.43], [2.68, 9.19, 17.43], [-0.0, 9.29, 17.97], [5.36, 6.19, 19.52], [3.94, 8.5, 19.97], [1.43, 8.41, 20.17], [2.75, 6.28, 19.99], [2.75, 7.72, 20.58], [0.44, 6.06, 21.92], [2.83, 4.73, 22.03], [2.98, 7.63, 22.09], [0.41, 6.21, 23.44], [4.58, 5.41, 23.99], [1.72, 5.7, 24.07], [0.28, 7.69, 23.87], [3.33, 7.53, 24.61], [1.34, 2.27, 49.48], [4.02, 2.27, 49.43], [2.76, 9.24, 48.71], [5.29, 9.24, 48.71], [4.02, 1.11, 48.0], [4.03, 8.08, 48.0], [5.28, 2.27, 47.26], [2.77, 2.27, 47.26], [4.03, 9.24, 46.53], [1.34, 9.24, 46.27], [4.02, 2.27, 44.65], [1.34, 2.28, 44.43], [0.1, 9.24, 43.72], [2.58, 9.25, 43.72], [1.34, 1.11, 42.98], [1.34, 8.08, 42.98], [2.58, 2.28, 42.24], [0.1, 2.27, 42.24], [1.34, 9.24, 41.53], [4.02, 9.24, 41.32], [1.34, 2.27, 39.67], [4.02, 2.28, 39.46], [2.78, 9.24, 38.75], [5.26, 9.25, 38.75], [4.02, 1.11, 38.01], [4.02, 8.08, 38.01], [5.26, 2.28, 37.27], [2.78, 2.27, 37.27], [4.02, 9.24, 36.56], [1.34, 9.24, 36.34], [4.02, 2.27, 34.7], [1.34, 2.28, 34.48], [0.1, 9.24, 33.77], [2.58, 9.25, 33.77], [1.34, 1.11, 33.03], [1.34, 8.08, 33.03], [2.58, 2.28, 32.3], [0.1, 2.27, 32.29], [1.34, 9.24, 31.58], [4.02, 9.24, 31.36], [1.35, 2.26, 29.74], [4.03, 2.21, 29.48], [2.75, 9.2, 28.78], [5.23, 9.19, 28.77], [3.99, 1.07, 28.02], [4.0, 8.03, 28.03], [5.27, 2.22, 27.26], [2.78, 2.26, 27.3], [3.96, 9.17, 26.6], [1.24, 9.27, 26.49], [1.34, 6.92, 49.48], [4.02, 6.92, 49.43], [2.76, 4.59, 48.71], [5.29, 4.59, 48.71], [4.02, 5.75, 48.0], [4.03, 3.44, 48.0], [5.28, 6.92, 47.26], [2.77, 6.92, 47.26], [4.03, 4.59, 46.53], [1.34, 4.59, 46.27], [4.02, 6.92, 44.65], [1.34, 6.92, 44.43], [0.1, 4.59, 43.72], [2.58, 4.6, 43.72], [1.34, 5.76, 42.98], [1.34, 3.43, 42.98], [2.58, 6.92, 42.24], [0.1, 6.91, 42.24], [1.34, 4.6, 41.53], [4.02, 4.6, 41.32], [1.34, 6.92, 39.67], [4.02, 6.92, 39.46], [2.78, 4.59, 38.75], [5.26, 4.6, 38.75], [4.02, 5.76, 38.01], [4.02, 3.43, 38.01], [5.26, 6.92, 37.27], [2.78, 6.91, 37.27], [4.02, 4.6, 36.56], [1.34, 4.6, 36.34], [4.02, 6.92, 34.7], [1.34, 6.92, 34.48], [0.1, 4.59, 33.77], [2.58, 4.6, 33.77], [1.34, 5.76, 33.03], [1.34, 3.43, 33.03], [2.58, 6.92, 32.3], [0.1, 6.91, 32.29], [1.34, 4.6, 31.58], [4.03, 4.59, 31.36], [1.34, 6.91, 29.74], [4.02, 6.86, 29.48], [2.82, 4.55, 28.78], [5.3, 4.56, 28.77], [4.06, 5.71, 28.02], [4.05, 3.38, 28.03], [5.27, 6.9, 27.3], [2.78, 6.86, 27.26], [4.09, 4.52, 26.6], [1.45, 4.63, 26.49]], "relaxed_positions_A": [[0.0, 9.29, 6.52], [3.94, 2.27, 6.89], [1.43, 2.28, 6.89], [2.67, 0.1, 6.88], [2.68, 1.55, 7.42], [5.36, 9.28, 8.82], [0.0, 3.1, 8.83], [2.68, 1.54, 8.96], [5.36, 9.29, 10.36], [1.42, 3.92, 10.87], [3.94, 3.91, 10.87], [0.0, 1.46, 10.86], [2.68, 1.55, 11.39], [0.0, 3.1, 12.94], [1.26, 0.73, 13.48], [4.11, 0.73, 13.48], [2.68, 3.19, 13.48], [2.68, 4.64, 14.01], [0.0, 3.1, 15.38], [2.68, 1.55, 15.46], [2.68, 4.64, 15.54], [0.0, 3.1, 16.91], [4.11, 2.37, 17.43], [1.26, 2.37, 17.43], [0.0, 4.55, 17.43], [2.68, 4.64, 17.97], [2.68, 1.55, 19.52], [1.25, 3.77, 20.19], [4.11, 3.86, 19.99], [5.29, 1.64, 20.02], [5.3, 3.07, 20.6], [2.26, 1.44, 21.93], [5.22, 0.07, 22.03], [5.06, 3.0, 22.11], [2.27, 1.57, 23.46], [0.96, 1.06, 24.07], [3.46, 0.77, 24.03], [2.41, 3.04, 23.92], [4.72, 2.89, 24.6], [2.68, 4.64, 6.52], [1.26, 6.91, 6.89], [4.12, 6.93, 6.89], [5.35, 4.75, 6.88], [5.36, 6.19, 7.42], [2.68, 4.64, 8.82], [2.68, 7.75, 8.83], [5.36, 6.18, 8.96], [2.68, 4.64, 10.36], [4.1, 8.56, 10.87], [1.26, 8.56, 10.87], [2.68, 6.1, 10.86], [5.36, 6.19, 11.39], [2.68, 7.74, 12.94], [3.94, 5.37, 13.48], [1.42, 5.37, 13.48], [0.0, 7.84, 13.48], [5.36, 9.29, 14.01], [2.68, 7.74, 15.38], [5.36, 6.19, 15.46], [5.36, 9.29, 15.54], [2.68, 7.74, 16.91], [1.42, 7.02, 17.43], [3.94, 7.02, 17.43], [2.68, 9.19, 17.43], [0.0, 9.29, 17.97], [5.36, 6.19, 19.52], [3.94, 8.5, 19.99], [1.43, 8.42, 20.19], [2.75, 6.28, 20.02], [2.75, 7.72, 20.6], [0.42, 6.08, 21.94], [2.83, 4.72, 22.03], [2.98, 7.65, 22.11], [0.41, 6.22, 23.46], [4.58, 5.41, 24.02], [1.72, 5.7, 24.07], [0.28, 7.69, 23.92], [3.32, 7.54, 24.6], [1.34, 2.25, 49.48], [4.03, 2.25, 49.43], [2.76, 9.22, 48.7], [5.29, 9.22, 48.7], [4.02, 1.09, 48.0], [4.03, 8.06, 48.0], [5.28, 2.25, 47.26], [2.77, 2.25, 47.25], [4.03, 9.22, 46.52], [1.34, 9.22, 46.27], [4.02, 2.26, 44.64], [1.34, 2.26, 44.43], [0.1, 9.22, 43.72], [2.58, 9.23, 43.72], [1.34, 1.09, 42.98], [1.34, 8.06, 42.98], [2.58, 2.26, 42.24], [0.1, 2.25, 42.24], [1.34, 9.22, 41.53], [4.02, 9.22, 41.31], [1.34, 2.26, 39.67], [4.02, 2.26, 39.45], [2.78, 9.22, 38.74], [5.26, 9.23, 38.74], [4.02, 1.09, 38.0], [4.02, 8.06, 38.0], [5.26, 2.26, 37.27], [2.78, 2.25, 37.26], [4.02, 9.22, 36.55], [1.34, 9.22, 36.34], [4.02, 2.26, 34.7], [1.34, 2.26, 34.48], [0.1, 9.22, 33.77], [2.58, 9.23, 33.77], [1.34, 1.09, 33.03], [1.34, 8.06, 33.03], [2.58, 2.26, 32.29], [0.1, 2.25, 32.29], [1.34, 9.22, 31.58], [4.02, 9.22, 31.35], [1.34, 2.25, 29.73], [4.03, 2.19, 29.49], [2.75, 9.19, 28.78], [5.22, 9.18, 28.78], [3.98, 1.05, 28.03], [4.0, 8.01, 28.04], [5.26, 2.2, 27.26], [2.78, 2.24, 27.32], [3.95, 9.14, 26.62], [1.22, 9.26, 26.47], [1.34, 6.9, 49.48], [4.03, 6.9, 49.43], [2.76, 4.58, 48.7], [5.29, 4.58, 48.7], [4.02, 5.73, 48.0], [4.03, 3.42, 48.0], [5.28, 6.9, 47.26], [2.77, 6.9, 47.25], [4.03, 4.57, 46.52], [1.34, 4.58, 46.27], [4.02, 6.9, 44.64], [1.34, 6.9, 44.43], [0.1, 4.57, 43.72], [2.58, 4.58, 43.72], [1.34, 5.74, 42.98], [1.34, 3.42, 42.98], [2.58, 6.9, 42.24], [0.1, 6.89, 42.24], [1.34, 4.58, 41.53], [4.02, 4.58, 41.31], [1.34, 6.9, 39.67], [4.02, 6.9, 39.45], [2.78, 4.57, 38.74], [5.26, 4.58, 38.74], [4.02, 5.74, 38.0], [4.02, 3.42, 38.0], [5.26, 6.9, 37.27], [2.78, 6.89, 37.26], [4.02, 4.58, 36.55], [1.34, 4.58, 36.34], [4.02, 6.9, 34.7], [1.34, 6.9, 34.48], [0.1, 4.57, 33.77], [2.58, 4.58, 33.77], [1.34, 5.74, 33.03], [1.34, 3.42, 33.03], [2.58, 6.9, 32.29], [0.1, 6.89, 32.29], [1.34, 4.58, 31.58], [4.03, 4.57, 31.35], [1.34, 6.89, 29.73], [4.02, 6.84, 29.49], [2.82, 4.54, 28.78], [5.3, 4.54, 28.78], [4.06, 5.7, 28.03], [4.05, 3.37, 28.04], [5.27, 6.89, 27.32], [2.79, 6.84, 27.26], [4.1, 4.5, 26.62], [1.46, 4.62, 26.47]], "largest_force_eV_per_A": 0.033}, "notes_on_the_results": {"warnings": ["In the slab of BaNiO₃, the elements' potentials have shifted from the bulk's by amounts that differ by 0.34 eV, and their mean places its edges."]}, "run_times": ["structure search with the learned potential PET-MAD and D3 (178 atoms): 627 s on 16 vCPUs (AMD EPYC).", "r²SCAN+rVV10 potentials and edges of a bulk crystal in our DFT code, 2 runs (10 to 13 atoms): 5 to 6 s each on 16 vCPUs (AMD EPYC).", "HSE06 band edges of a bulk crystal in our DFT code, 2 runs (10 to 13 atoms): 9 to 11 s each on 16 vCPUs (AMD EPYC).", "r²SCAN+rVV10 relaxation of a slab in our DFT code, 3 runs (78 to 178 atoms): 64 to 764 s each on 16 vCPUs (Intel Xeon).", "r²SCAN+rVV10 single point of a slab in our DFT code, 3 runs (78 to 178 atoms): 34 to 165 s each on 16 vCPUs (Intel Xeon)."]}